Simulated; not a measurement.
{"material": "Fm-3m AcH₂(111) on Cmc2₁ Si₂N₂O(110)", "family": "metals on semiconductors and insulators", "design": {"substrate": "Si2N2O", "film": "AcH2", "fit": 1}, "method": "One abrupt interface between two stoichiometric slabs in vacuum, at 0 K, with the film strained to the substrate. Indices are on the axes of each space group's standard setting. Each crystal was relaxed beforehand in r²SCAN+rVV10 in VASP. The learned potential PET-MAD ranked its faces and endings, and with D3 chose the arrangement, and but for magnetic metals and some other magnets set the film's thinning and inner displacements and each slab's far face, which DFT holds as they are. r²SCAN+rVV10 in our DFT code (PAW, 480 eV, dipole correction) relaxed up to 6 Å on each side of the interface, and the same atoms of each slab alone, for up to three pairs of endings. The values are those of the pair with the highest work of separation less the cost of its two cuts, which is the potential's less what the bare slabs gain in DFT. Band edges are those of the unstrained bulk crystals in HSE06, plus any spin–orbit shift from r²SCAN in VASP, lined up by the atoms' potentials in each slab's middle, and followed to the interface along any field there.", "check_against_measurements": {"summary": "The barriers were compared with published measurements on 249 pairs, whatever face was measured and with a pair's two barriers related by its measured gap, and were 0.45 eV off for electrons and 0.53 for holes (root mean square), with the largest misses on wide gaps. Their differences between two substrates under one metal beat predicting none, though for electrons only narrowly without the gaps of over 5 eV, but those between two metals on one substrate didn't: they were 0.44 eV off against 0.38, though 70% of those measured at 0.2 eV or more had the right sign. The works were compared with those of 62 pairs, mostly from liquid drops on ceramics or glass and then raised by 28% (the median by which the solid metals' calculated surface energies exceed their liquids' measured surface tensions), and were 0.76 J/m² too high on average, most of all on nitrides, SiC and diamond, and their differences were worse than predicting none (1.04 against 0.54 J/m²). The dipole is unchecked. Where two metals' barriers were calculated to differ by 0.65 eV or more, the measured difference was typically a third of that, so a ranking of metals is the calculation's, and may not hold in real contacts. The 25 electron barriers that were calculated at 0.6 eV or less, with 1.5 eV or more for holes, were 0.5 eV too low on average. About a fifth of the library was added after this comparison: most of its magnets, ordered alloys and semimetals, every crystal of over 24 atoms, and those with Pr, Nd or a noble gas. Eleven electron barriers with those metals, seven of them Cr's, were then 0.77 eV off, or 0.43 without Cr on BN, which was 2.2 eV too low. Three more were stopped unfinished.", "properties": {"electron barrier": {"bar": "missed, with an error in a change of substrate of 0.63 eV, against a bar of 0.40 and 1.31 for predicting no change", "least_change_taken_as_resolved": "0.65 eV"}, "hole barrier": {"bar": "missed, with an error in a change of substrate of 0.80 eV, against a bar of 0.40 and 1.71 for predicting no change", "least_change_taken_as_resolved": "0.8 eV"}}, "failed": {"a barrier's change between two metals on one substrate": "an error of 0.44 eV, against a bar of 0.40 and 0.38 for predicting no change", "work of separation": "an error in a change of 1.04 J/m², against a bar of 0.45 and 0.54 for predicting no change"}}, "known_limit": "Against measurements of liquid metals on crystals with a gap, this method's works of separation did worse than predicting no change. They are those of ideal, clean faces, and can be many times the measured ones, above all on diamond, SiC and nitrides.", "warnings": ["Nothing tests how far the two crystals would react in time, or whether this interface could be grown. Other faces, endings or oxygen contents can give very different values."], "caution": "Some of these results are doubtful; see the notes after them.", "substrate": {"formula": "Si2N2O", "space_group": "Cmc2_1", "lattice_lengths_A": [8.874, 5.489, 4.849], "face": "(110)", "cells_in_the_ending": 1, "outer_planes_before_relaxing": "SiN, O at 0.6 Å, N at 1.2 Å, Si₂ at 1.6 Å", "on_the_relaxed_bare_face": "each element's outermost atom lies at a depth of 0.0 Å for N, 0.4 Å for Si and 0.5 Å for O", "hse06_gap_eV": 6.65, "r2scan_rvv10_gap_without_spin_orbit_coupling_eV": 5.54, "spin_orbit_coupling_included": false, "bare_ionisation_energy_eV": 7.83, "bare_electron_affinity_eV": 1.18}, "film": {"formula": "AcH2", "space_group": "Fm-3m", "lattice_lengths_A": [5.901, 5.901, 5.901], "face": "(111)", "cells_in_the_ending": 1, "outer_planes_before_relaxing": "H, Ac at 0.9 Å, H at 1.7 Å", "on_the_relaxed_bare_face": "each element's outermost atom lies at a depth of 0.0 Å for H and 0.9 Å for Ac", "note": "The lattice lengths are the unstrained crystal's, and the bare levels the strained film's.", "bare_work_function_eV": 2.32}, "fit": "5 cells of AcH₂(111) on 3 of Si₂N₂O(110), with [1-21] along [1-12], in 75.9 Å² and 180 atoms; the film is strained by +4.6% and −3.7% in the plane and +0.0% along its normal", "values": {"electron_barrier_eV": 3.11, "hole_barrier_eV": 3.54, "work_of_separation_J_per_m2": 2.16, "shortest_distance_across_A": 1.55, "interface_dipole_eV": -1.97}, "standard_errors": {}, "definitions": {"electron_barrier_eV": "The substrate's conduction edge less the Fermi level.", "hole_barrier_eV": "The Fermi level less the substrate's valence edge.", "work_of_separation_J_per_m2": "The energy to part the interface into two relaxed slabs, with the film still strained.", "shortest_distance_across_A": "The shortest distance between an atom of the substrate and one of the film.", "interface_dipole_eV": "How far joining raises the film's levels against the substrate's, from where a common vacuum level puts them."}, "search": ["the learned potential PET-MAD, with D3's dispersion, relaxed 32 placings, and has a work of separation of 1.95 J/m² for this one", "Si₂N₂O ends, before relaxing and in one cell of its face, in SiN, O at 0.6 Å, N at 1.2 Å, Si₂ at 1.6 Å", "AcH₂ ends, before relaxing and in one cell of its face, in H, Ac at 0.9 Å, H at 1.7 Å"], "other_endings": [], "bonding": "shortest distance across 1.55 Å (H–Si, the film's atom first); contacts within 1.17 times their covalent radii and 0.7 Å of both atoms' shortest: H–Si 1.3 per nm² at 1.55 Å, Ac–N 6.6 per nm² at 2.47–3.26 Å, Ac–O 4.0 per nm² at 2.83–3.21 Å, Ac–Si 5.3 per nm² at 2.96–3.44 Å", "structure": {"cell_A": [[4.849, 5.217, 0.0], [-9.698, 5.217, 0.0], [0.0, 0.0, 44.8]], "symbols": "N Si O N Si Si N O Si N N Si O N Si Si N O Si N N Si O N Si Si N O Si N N Si O N Si Si N O Si N N Si O N Si Si N O Si N N Si O N Si Si N O Si N N Si O N Si Si N O Si N N Si O N Si Si N O Si N N Si O N Si Si N O Si N N Si O N Si Si N O Si N N Si O N Si Si N O Si N N Si O N Si Si N O Si N H Ac H H Ac H H Ac H H Ac H H Ac H H Ac H H Ac H H Ac H H Ac H H Ac H H Ac H H Ac H H Ac H H Ac H H Ac H H Ac H H Ac H H Ac H H Ac H H Ac H", "substrate_atoms": 120, "positions_from_the_learned_potential_A": [[-4.12, 7.48, 7.27], [-2.62, 7.84, 7.69], [-6.88, 4.1, 7.8], [-1.67, 6.68, 8.43], [0.03, 6.9, 8.67], [-7.27, 5.22, 8.95], [-4.1, 5.41, 9.24], [-4.63, 7.99, 9.91], [-4.85, 4.31, 10.36], [-6.53, 4.71, 10.42], [-4.1, 9.72, 11.9], [-7.28, 4.88, 11.96], [-2.17, 6.39, 12.49], [-6.52, 3.77, 13.05], [-4.85, 4.01, 13.37], [-2.43, 7.55, 13.61], [-4.1, 7.78, 13.92], [-9.44, 5.16, 14.48], [-0.0, 6.67, 15.02], [-1.68, 7.06, 15.08], [-4.1, 6.82, 16.56], [-2.43, 7.21, 16.62], [-2.17, 8.72, 17.16], [-1.68, 6.1, 17.72], [-0.0, 6.34, 18.04], [-7.27, 4.66, 18.27], [-8.95, 4.89, 18.59], [-4.59, 7.49, 19.15], [-4.85, 3.79, 19.69], [-6.52, 4.2, 19.77], [-4.1, 9.21, 21.22], [-7.27, 4.35, 21.31], [-2.17, 5.86, 21.72], [-1.67, 8.44, 22.39], [-4.85, 3.44, 22.7], [-2.36, 6.94, 22.92], [-4.06, 7.21, 23.15], [-4.56, 9.7, 23.9], [0.04, 6.08, 24.33], [-1.66, 6.39, 24.34], [0.73, 2.26, 7.27], [2.23, 2.62, 7.69], [2.81, 4.1, 7.8], [-6.52, 6.68, 8.43], [-4.82, 6.9, 8.67], [2.43, 5.22, 8.95], [-8.95, 5.41, 9.24], [0.22, 2.77, 9.91], [-4.85, 9.53, 10.36], [3.17, 4.71, 10.42], [0.75, 4.51, 11.9], [2.42, 4.88, 11.96], [-7.02, 6.39, 12.49], [3.17, 3.77, 13.05], [-4.85, 9.22, 13.37], [-7.27, 7.55, 13.61], [0.75, 2.56, 13.92], [0.25, 5.16, 14.48], [-4.85, 6.67, 15.02], [-6.52, 7.06, 15.08], [0.75, 1.61, 16.56], [-7.27, 7.21, 16.62], [2.68, 3.5, 17.16], [-6.52, 6.1, 17.72], [-4.85, 6.34, 18.04], [2.42, 4.66, 18.27], [0.75, 4.89, 18.59], [0.25, 2.27, 19.15], [-4.85, 9.0, 19.67], [3.17, 4.14, 19.74], [0.75, 3.87, 21.21], [2.41, 4.3, 21.27], [-7.01, 5.82, 21.96], [-6.53, 8.45, 22.4], [-4.85, 8.66, 22.65], [-7.24, 7.0, 23.06], [0.77, 2.0, 23.37], [0.37, 4.55, 23.78], [-4.87, 6.19, 24.21], [-6.45, 6.64, 24.57], [-4.12, 2.26, 7.27], [-2.62, 2.62, 7.69], [-2.03, 4.1, 7.8], [-1.67, 1.46, 8.43], [0.03, 1.68, 8.67], [-2.42, 5.22, 8.95], [0.75, 5.41, 9.24], [-4.63, 2.77, 9.91], [-0.0, 4.31, 10.36], [-1.68, 4.71, 10.42], [-4.1, 4.51, 11.9], [-2.43, 4.88, 11.96], [-2.17, 1.17, 12.49], [-1.68, 3.77, 13.05], [-0.0, 4.01, 13.37], [-2.43, 2.33, 13.61], [-4.1, 2.56, 13.92], [-4.59, 5.16, 14.48], [-0.0, 1.45, 15.02], [-1.68, 1.84, 15.08], [0.75, 6.82, 16.56], [-2.43, 1.99, 16.62], [-2.17, 3.5, 17.16], [3.17, 6.1, 17.72], [-0.0, 1.12, 18.04], [-2.43, 4.66, 18.27], [-4.1, 4.89, 18.59], [0.25, 7.49, 19.15], [-0.01, 3.78, 19.67], [-1.68, 4.15, 19.73], [-4.1, 3.97, 21.24], [-2.41, 4.32, 21.27], [2.59, 5.86, 21.68], [-1.67, 3.22, 22.36], [0.0, 3.4, 22.68], [-2.44, 1.75, 22.87], [0.75, 7.24, 23.23], [-4.66, 4.59, 23.93], [-0.11, 0.84, 24.36], [-1.73, 1.19, 24.27], [-0.36, 0.64, 37.53], [1.25, 2.41, 36.76], [-7.82, 5.25, 35.95], [1.24, 2.43, 34.27], [-7.83, 5.27, 33.39], [-0.41, 0.82, 32.6], [-7.81, 5.26, 30.88], [-0.39, 0.84, 30.09], [1.22, 2.64, 29.09], [-0.44, 0.83, 27.57], [1.33, 2.57, 26.43], [-7.86, 5.51, 27.55], [-2.3, 7.95, 37.53], [-5.54, 4.5, 36.76], [-0.06, 7.33, 35.95], [-5.55, 4.52, 34.27], [-0.07, 7.36, 33.39], [-2.35, 8.13, 32.6], [-0.06, 7.35, 30.88], [-2.35, 8.09, 30.13], [-5.6, 4.69, 29.22], [-2.43, 8.11, 27.53], [-5.68, 4.66, 26.78], [-0.12, 7.62, 26.67], [-6.18, 6.9, 37.53], [-4.57, 8.67, 36.76], [-3.94, 6.29, 35.95], [-4.58, 8.69, 34.27], [-3.95, 6.31, 33.39], [-6.23, 7.08, 32.6], [-3.94, 6.3, 30.88], [-6.22, 7.08, 30.08], [-4.64, 8.9, 29.16], [-6.08, 7.19, 27.5], [-4.6, 9.06, 26.61], [-4.16, 6.32, 25.61], [0.61, 4.82, 37.53], [2.22, 6.59, 36.76], [2.85, 4.2, 35.95], [2.21, 6.61, 34.27], [2.84, 4.23, 33.39], [0.56, 5.0, 32.6], [2.85, 4.22, 30.88], [0.57, 4.99, 30.12], [-2.68, 1.59, 29.22], [0.58, 5.03, 27.59], [-2.66, 1.57, 26.54], [2.84, 4.4, 26.21], [-3.27, 3.77, 37.53], [-1.66, 5.54, 36.76], [-1.03, 3.16, 35.95], [-1.67, 5.56, 34.27], [-1.04, 3.18, 33.39], [-3.32, 3.95, 32.6], [-1.03, 3.17, 30.88], [-3.32, 3.95, 30.12], [-1.7, 5.74, 29.29], [-3.38, 4.07, 27.54], [-1.66, 5.78, 26.72], [-1.0, 3.41, 26.24]], "relaxed_positions_A": [[-4.12, 7.48, 7.27], [-2.62, 7.84, 7.69], [-6.88, 4.1, 7.8], [-1.67, 6.68, 8.43], [0.03, 6.9, 8.67], [-7.27, 5.22, 8.95], [-4.1, 5.41, 9.24], [-4.63, 7.99, 9.91], [-4.85, 4.31, 10.36], [-6.53, 4.71, 10.42], [-4.1, 9.72, 11.9], [-7.28, 4.88, 11.96], [-2.17, 6.39, 12.49], [-6.52, 3.77, 13.05], [-4.85, 4.01, 13.37], [-2.43, 7.55, 13.61], [-4.1, 7.78, 13.92], [-9.44, 5.16, 14.48], [-0.0, 6.67, 15.02], [-1.68, 7.06, 15.08], [-4.1, 6.82, 16.56], [-2.43, 7.21, 16.62], [-2.17, 8.72, 17.16], [-1.68, 6.1, 17.72], [-0.0, 6.34, 18.04], [-7.27, 4.66, 18.27], [-8.95, 4.89, 18.59], [-4.59, 7.49, 19.15], [-4.85, 3.79, 19.68], [-6.52, 4.19, 19.76], [-4.11, 9.15, 21.21], [-7.29, 4.34, 21.3], [-2.12, 5.81, 21.92], [-1.68, 8.44, 22.37], [-4.85, 3.39, 22.62], [-2.33, 6.98, 23.04], [-4.05, 7.17, 23.24], [-4.51, 9.68, 23.85], [0.1, 6.23, 24.38], [-1.59, 6.66, 24.54], [0.73, 2.26, 7.27], [2.23, 2.62, 7.69], [2.81, 4.1, 7.8], [-6.52, 6.68, 8.43], [-4.82, 6.9, 8.67], [2.43, 5.22, 8.95], [-8.95, 5.41, 9.24], [0.22, 2.77, 9.91], [-4.85, 9.53, 10.36], [3.17, 4.71, 10.42], [0.75, 4.51, 11.9], [2.42, 4.88, 11.96], [-7.02, 6.39, 12.49], [3.17, 3.77, 13.05], [-4.85, 9.22, 13.37], [-7.27, 7.55, 13.61], [0.75, 2.56, 13.92], [0.25, 5.16, 14.48], [-4.85, 6.67, 15.02], [-6.52, 7.06, 15.08], [0.75, 1.61, 16.56], [-7.27, 7.21, 16.62], [2.68, 3.5, 17.16], [-6.52, 6.1, 17.72], [-4.85, 6.34, 18.04], [2.42, 4.66, 18.27], [0.75, 4.89, 18.59], [0.25, 2.27, 19.15], [-4.86, 9.0, 19.67], [3.16, 4.1, 19.73], [0.74, 3.89, 21.26], [2.42, 4.29, 21.27], [-7.07, 5.83, 21.9], [-6.53, 8.42, 22.4], [-4.85, 8.61, 22.65], [-7.28, 6.98, 23.06], [0.75, 2.01, 23.42], [0.16, 4.6, 23.91], [-4.89, 6.06, 24.2], [-6.45, 6.55, 24.5], [-4.12, 2.26, 7.27], [-2.62, 2.62, 7.69], [-2.03, 4.1, 7.8], [-1.67, 1.46, 8.43], [0.03, 1.68, 8.67], [-2.42, 5.22, 8.95], [0.75, 5.41, 9.24], [-4.63, 2.77, 9.91], [-0.0, 4.31, 10.36], [-1.68, 4.71, 10.42], [-4.1, 4.51, 11.9], [-2.43, 4.88, 11.96], [-2.17, 1.17, 12.49], [-1.68, 3.77, 13.05], [-0.0, 4.01, 13.37], [-2.43, 2.33, 13.61], [-4.1, 2.56, 13.92], [-4.59, 5.16, 14.48], [-0.0, 1.45, 15.02], [-1.68, 1.84, 15.08], [0.75, 6.82, 16.56], [-2.43, 1.99, 16.62], [-2.17, 3.5, 17.16], [3.17, 6.1, 17.72], [-0.0, 1.12, 18.04], [-2.43, 4.66, 18.27], [-4.1, 4.89, 18.59], [0.25, 7.49, 19.15], [0.0, 3.78, 19.7], [-1.67, 4.19, 19.76], [-4.09, 4.01, 21.21], [-2.4, 4.33, 21.31], [2.66, 5.85, 21.61], [-1.67, 3.19, 22.38], [-0.01, 3.43, 22.77], [-2.42, 1.69, 22.82], [0.74, 7.17, 23.08], [-4.61, 4.47, 23.88], [-0.14, 0.77, 24.39], [-1.79, 1.08, 24.23], [-0.08, -0.08, 37.47], [1.53, 1.69, 36.71], [-7.53, 4.52, 35.89], [1.53, 1.71, 34.22], [-7.54, 4.55, 33.34], [-0.12, 0.1, 32.55], [-7.53, 4.53, 30.83], [-0.13, 0.08, 30.04], [1.49, 1.89, 29.13], [-0.06, 0.16, 27.59], [1.6, 1.97, 26.56], [-7.56, 4.75, 26.49], [-2.02, 7.22, 37.47], [-5.26, 3.77, 36.71], [0.23, 6.61, 35.89], [-5.26, 3.79, 34.22], [0.22, 6.63, 33.34], [-2.06, 7.4, 32.55], [0.23, 6.62, 30.83], [-2.07, 7.39, 29.97], [-5.37, 4.01, 29.01], [-2.3, 7.49, 27.41], [-5.42, 3.76, 26.5], [-0.0, 6.89, 27.9], [-5.89, 6.18, 37.47], [-4.29, 7.95, 36.71], [-3.65, 5.56, 35.89], [-4.29, 7.97, 34.22], [-3.66, 5.59, 33.34], [-5.94, 6.36, 32.55], [-3.65, 5.58, 30.83], [-5.91, 6.37, 29.96], [-4.35, 8.21, 29.01], [-5.8, 6.33, 27.42], [-4.46, 8.46, 26.4], [-4.18, 6.01, 25.58], [0.89, 4.09, 37.47], [2.5, 5.86, 36.71], [3.14, 3.48, 35.89], [2.5, 5.88, 34.22], [3.13, 3.5, 33.34], [0.85, 4.27, 32.55], [3.14, 3.49, 30.83], [0.85, 4.26, 30.04], [-2.4, 0.88, 29.26], [0.8, 4.37, 27.48], [-2.35, 0.95, 26.64], [3.01, 3.89, 26.08], [-2.99, 3.05, 37.47], [-1.38, 4.82, 36.71], [-0.74, 2.43, 35.89], [-1.38, 4.84, 34.22], [-0.75, 2.46, 33.34], [-3.03, 3.23, 32.55], [-0.74, 2.45, 30.83], [-3.08, 3.25, 29.99], [-1.46, 5.0, 29.16], [-3.1, 3.37, 27.34], [-1.45, 5.1, 26.65], [-0.73, 2.79, 26.45]], "largest_force_eV_per_A": 0.042}, "notes_on_the_results": {"warnings": ["The joined cell has rearranged, moving an atom of H in AcH₂ by 2.2 Å, and another search could end elsewhere."]}, "run_times": ["structure search with the learned potential PET-MAD and D3 (180 atoms): 634 s on 16 vCPUs (AMD EPYC).", "r²SCAN+rVV10 potentials and edges of a bulk crystal in our DFT code (10 atoms): 12 s on 16 vCPUs (AMD EPYC).", "HSE06 band edges of a bulk crystal in our DFT code (10 atoms): 7 s on 16 vCPUs (AMD EPYC).", "r²SCAN+rVV10 relaxation of a slab in our DFT code, 4 runs (60 to 180 atoms): 131 to 4,036 s each on 16 vCPUs (Intel Xeon).", "r²SCAN+rVV10 single point of a slab in our DFT code (180 atoms): 871 s on 60 vCPUs (Intel Xeon).", "r²SCAN+rVV10 relaxation of a slab in our DFT code (120 atoms): 72 s on 16 vCPUs (Intel Xeon).", "r²SCAN+rVV10 single point of a slab in our DFT code (120 atoms): 187 s on 16 vCPUs (Intel Xeon).", "r²SCAN+rVV10 single point of a slab in our DFT code (60 atoms): 233 s on 16 vCPUs (Intel Xeon).", "a step, with no result as it stopped with an error, 2 runs: 8 to 9 s each on 16 vCPUs (Intel Xeon)."]}